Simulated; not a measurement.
{"formula": "Ag2InSe3", "space_group": "Cc", "property": "plasma frequency and Fermi velocity", "method": {"name": "r²SCAN+rVV10", "program": "The DFT code and BoltzTraP2 26.3.1", "known_error": "In our tests on 28 metals, its plasma frequencies missed the measured ones by 13% in the median and were mostly too high, most of all in the magnets Fe and FeSn, at 1.7 and 2.6 times the measured."}, "notes": ["BoltzTraP2 interpolated the bands from 205 irreducible k-points. The sums over the Fermi surface are at 300 K, without spin–orbit coupling. The plasma frequency is Drude's, unscreened. All electrons are taken to have one mean free path λ, which isn't calculated. Correlations that make electrons heavier are left out."], "values": {"plasma_frequency_eV": 2.36, "rms_fermi_velocity_1e5_m_per_s": 3.34, "resistivity_times_mean_free_path_1e-16_ohm_m2": 31.8, "lowest_plasma_frequency_eV": 2.01, "highest_plasma_frequency_eV": 2.78, "resistivity_times_mean_free_path_along_best_axis_1e-16_ohm_m2": 22.6, "resistivity_times_mean_free_path_along_worst_axis_1e-16_ohm_m2": 44.3}, "structure": {"cell": {"a": 7.326, "b": 12.797, "c": 7.252, "beta": 108.99}, "sites": [["Ag", "4a", 0, 0.0824, 0], ["Ag", "4a", 0.0129, 0.253, 0.5017], ["In", "4a", 0.0202, 0.4141, 0.0127], ["Se", "4a", 0.3919, 0.414, 0.1263], ["Se", "4a", 0.3856, 0.2512, 0.6268], ["Se", "4a", 0.3829, 0.0812, 0.1308]], "relaxed_in": "r²SCAN+rVV10", "starting_structure": "a guess, made by putting other elements into a known structure and scaling its cell"}, "ground_state": {"method": "r²SCAN+rVV10", "program": "dft", "energy_above_hull_meV_per_atom": 72, "magnetic_order": "none"}, "notes_on_the_results": {"notes": ["The plasma frequency is 2.78 eV at 3° from c, 2.21 at 3° from the normal to the bc plane and 2.01 along b, with a root mean square of 2.36. On their own k-mesh, these sums have 0.51 states per eV and atom at the Fermi level.", "The resistivity times λ is 22.6 × 10⁻¹⁶ Ω m² at 4° from c, 36.2 at 4° from the normal to the bc plane and 44.3 along b, with a harmonic mean of 31.8."]}, "run_times": {"this_property": ["r²SCAN+rVV10 single point with band energies, 3 runs (12 atoms, 135 k-points): from 23 s (bands at 88 k-points) to 65 s (bands at 320 k-points) on 16 vCPUs (AMD EPYC), summing to 2.1 min.", "BoltzTraP2, band interpolation and Boltzmann transport, 2 runs (12 atoms, 5 bands): 2 s (88 irreducible k-points) and 3 s (205 irreducible k-points) on 4 vCPUs (Intel Xeon).", "Together these used 34 vCPU-minutes."]}}